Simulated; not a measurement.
{"material": "amorphous Si₆₃La₃₂Ti₅ oxynitride with 35% N", "family": "silicate, aluminate and oxynitride glasses", "design": {"Al": 0, "Mg": 0, "Sr": 0, "La": 32, "Y": 0, "Sc": 0, "Ta": 0, "Ti": 5, "nitrogen": 35}, "nominal_atomic_percent": {"Si": 24.55, "La": 12.47, "Ti": 1.95, "O": 39.67, "N": 21.36}, "method": "One small cell of this glass, which a learned potential quenched from the melt. r²SCAN in the DFT code relaxed the atoms without spin, in a cell whose volume the potential had set, and HSE06 was run on the result. A gap lies between a cell's highest filled and lowest empty levels at Γ, so tail and defect states count. The formation energy is from the elements' crystals and O₂ and N₂ molecules, with no correction. The quench is many orders of magnitude faster than any real melt's, and the glass has no hydrogen or pores, so a deposited film may be denser or lighter. This composition may crystallise, unmix or lose nitrogen when it is really melted.", "check_against_measurements": "None of these values has been checked against measurements.", "atoms_in_the_cell": {"La": 10, "N": 18, "O": 32, "Si": 20, "Ti": 2}, "shows_crystalline_order": false, "formation_energy_ev_per_atom": -2.481, "r2scan_gap_ev": 2.661, "hse06_gap_ev": 3.694, "relaxation": {"converged": true, "steps": 20, "energy_change_ev": -0.301, "largest_force_left_ev_per_angstrom": 0.022}, "structure_from_the_learned_potential": {"cubic_cell_side_angstrom": 10.402, "positions_angstrom": {"La": [[4.706, 9.96, 6.638], [2.196, 4.234, 6.48], [8.41, 2.08, 3.059], [9.395, 5.616, 8.901], [1.658, 0.42, 3.903], [5.661, 3.53, 8.238], [1.348, 8.789, 8.758], [9.573, 1.658, 9.722], [9.094, 8.753, 4.432], [1.906, 6.86, 2.368]], "N": [[9.78, 7.806, 2.062], [5.563, 7.742, 6.535], [1.092, 0.883, 8.258], [7.358, 8.173, 0.619], [6.292, 4.349, 0.062], [3.935, 0.133, 1.502], [7.763, 3.634, 5.353], [5.633, 5.875, 4.493], [1.436, 4.556, 1.615], [2.573, 2.23, 2.892], [5.568, 9.354, 9.919], [3.473, 4.895, 10.187], [9.286, 1.877, 7.056], [2.386, 2.217, 0.079], [7.568, 7.273, 8.53], [10.077, 4.656, 6.681], [8.223, 6.75, 5.891], [3.069, 7.976, 0.134]], "O": [[10.391, 10.244, 5.826], [9.74, 0.011, 2.639], [4.32, 10.285, 4.283], [1.475, 2.012, 5.83], [2.423, 6.622, 8.382], [9.536, 5.768, 4.118], [10.229, 9.725, 10.378], [7.356, 4.282, 2.678], [8.729, 3.198, 0.795], [7.722, 9.282, 6.693], [4.812, 5.735, 1.94], [3.252, 10.353, 9.241], [4.587, 5.02, 6.833], [8.473, 5.766, 0.815], [1.907, 4.609, 4.235], [7.225, 6.964, 2.862], [2.471, 9.013, 6.616], [4.61, 2.94, 1.401], [5.147, 6.734, 9.424], [6.27, 1.315, 7.103], [1.438, 8.243, 4.255], [0.559, 7.067, 6.274], [1.541, 9.3, 1.92], [7.76, 0.475, 4.629], [6.374, 10.056, 2.31], [3.508, 2.304, 7.943], [7.722, 0.645, 0.308], [0.826, 4.083, 9.332], [3.194, 6.71, 5.505], [4.715, 8.103, 2.873], [0.092, 2.74, 3.388], [8.057, 3.866, 8.159]], "Si": [[3.377, 1.846, 1.496], [4.813, 4.473, 0.844], [6.4, 7.784, 9.626], [5.566, 6.692, 3.036], [3.943, 9.467, 0.095], [8.799, 3.511, 6.698], [7.234, 7.68, 6.938], [2.538, 1.462, 8.935], [1.48, 3.563, 3.032], [9.76, 5.995, 5.708], [1.966, 7.775, 5.695], [4.805, 6.36, 5.905], [10.375, 9.331, 1.555], [1.959, 3.976, 0.116], [4.827, 9.793, 2.828], [3.509, 6.575, 9.601], [0.43, 1.161, 6.721], [7.625, 4.344, 1.053], [8.307, 7.212, 1.59], [6.808, 9.806, 0.7]], "Ti": [[7.552, 5.201, 4.414], [7.825, 0.73, 6.389]]}}, "structure_relaxed_by_dft": {"cubic_cell_side_angstrom": 10.402, "positions_angstrom": {"La": [[4.813, 9.961, 6.691], [2.198, 4.142, 6.452], [8.365, 1.978, 2.986], [9.572, 5.608, 8.968], [1.795, 0.252, 3.976], [5.761, 3.583, 8.172], [1.374, 8.859, 8.786], [9.657, 1.711, 9.724], [9.103, 8.717, 4.401], [1.524, 6.607, 2.666]], "N": [[9.737, 7.846, 1.96], [5.507, 7.692, 6.559], [1.125, 0.948, 8.232], [7.313, 8.141, 0.568], [6.255, 4.254, 0.094], [3.971, 0.166, 1.423], [7.603, 3.795, 5.563], [5.549, 5.938, 4.474], [1.297, 4.429, 1.562], [2.325, 2.077, 2.769], [5.617, 9.361, 9.81], [3.437, 4.938, 10.242], [9.305, 1.93, 7.007], [2.456, 2.252, 0.007], [7.581, 7.187, 8.488], [10.082, 4.69, 6.651], [8.165, 6.704, 5.782], [3.091, 8.086, 10.35]], "O": [[10.297, 10.209, 5.946], [9.837, 0.007, 2.696], [4.416, 10.336, 4.22], [1.484, 1.952, 5.77], [2.332, 6.557, 8.416], [9.981, 6.146, 4.165], [10.396, 9.857, 0.055], [7.367, 4.274, 2.713], [8.723, 3.201, 0.796], [7.654, 9.207, 6.697], [4.88, 5.782, 1.904], [3.326, 0.03, 9.149], [4.544, 4.983, 6.789], [8.445, 5.75, 0.812], [1.912, 4.49, 4.156], [7.252, 6.969, 2.881], [2.549, 9.017, 6.644], [4.474, 3.032, 1.572], [5.119, 6.696, 9.363], [6.398, 1.298, 7.122], [1.313, 8.244, 4.44], [0.488, 7.169, 6.546], [1.595, 9.128, 2.072], [7.772, 0.471, 4.674], [6.423, 10.135, 2.205], [3.557, 2.362, 7.859], [7.809, 0.592, 0.199], [0.901, 4.036, 9.237], [3.074, 6.663, 5.551], [4.801, 8.184, 2.814], [10.286, 2.856, 3.463], [8.183, 3.872, 8.284]], "Si": [[3.327, 1.839, 1.471], [4.78, 4.486, 0.873], [6.382, 7.728, 9.563], [5.568, 6.758, 2.992], [3.996, 9.518, 10.399], [8.804, 3.558, 6.756], [7.197, 7.592, 6.906], [2.597, 1.519, 8.865], [1.335, 3.455, 2.993], [9.788, 6.083, 5.755], [1.904, 7.772, 5.847], [4.703, 6.348, 5.908], [0.081, 9.348, 1.598], [1.965, 3.966, 0.088], [4.884, 9.85, 2.754], [3.475, 6.587, 9.587], [0.424, 1.168, 6.701], [7.605, 4.325, 1.075], [8.265, 7.207, 1.55], [6.848, 9.797, 0.602]], "Ti": [[7.362, 5.194, 4.458], [7.924, 0.635, 6.418]]}}, "run_times": ["a learned potential's quench at 7 K/ps in LAMMPS, 4 melts to a run, 4 runs (400 to 403 atoms): 2,742 to 4,805 s each on 4 vCPUs (AMD EPYC, Intel Xeon).", "a learned potential's quench of 6 small cells in LAMMPS (82 atoms): 242 s on 4 vCPUs (AMD EPYC).", "r²SCAN relaxation, 6 runs (77 to 82 atoms): 47 to 117 s each on 16 vCPUs (Intel Xeon).", "r²SCAN single point, 6 runs (77 to 82 atoms): 10 to 16 s each on 16 vCPUs (Intel Xeon).", "HSE06 single point, 6 runs (77 to 82 atoms): 21 to 40 s each on 16 vCPUs (Intel Xeon)."]}